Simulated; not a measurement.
{"series": "Paramagnetic pairs with La on a site of Hf in hafnon, HfSiO₄, at the charge +2", "what_changes": "its partner (a small v is a vacancy)", "about": "These values are gathered from the members' own records, and the series may have further members that aren't given here. A pair of members is compared in the methods that have both. The methods disagree on it if two put it in opposite orders, each by more than any stated margin, and it's otherwise too close to tell if one is within that margin. Signs are counted likewise. A percentage is null where the mean size is within the margin. Agreement between methods doesn't show that they're right.", "quantities": [{"quantity": "the principal hyperfine coupling of ¹⁷⁷Hf, for the shell and along the axis where it's largest in HSE06, in MHz", "methods_and_checks": ["These are calculated by DFT in VASP, in HSE06, a dielectric-dependent PBE0, r²SCAN and PBEsol, all at HSE06's static structure, with no spin–orbit coupling. Even in the hybrids, a small isotropic part can be off by tens of per cent or more for that reason, as each record's tests on radicals show. Each cell has one k-point. For the same spin density a coupling goes as 1/S. Against measured couplings, HSE06's median error in size was 7% for nuclei other than transition-metal guests' own, which passed our check, and 39% for those, which missed it: d³ and d⁵ ions were too small, and the d⁷ and d⁸ ions of Co, Ni and Cu too large."], "members": [{"member": "H_i, S = 1", "HSE06": -9.6, "DD-PBE0": -9.83, "r²SCAN": -8.63, "PBEsol": -6.79}, {"member": "Ti_Hf, S = 3/2", "HSE06": -6.41, "DD-PBE0": -6.57, "r²SCAN": -5.74, "PBEsol": -4.51}, {"member": "v_O, S = 1/2", "HSE06": -19.3, "DD-PBE0": -19.7, "r²SCAN": -17.2, "PBEsol": -13.3}], "agreement": {"margin": 1.0, "all methods": {"on_each_member's_sign": {"agree": 3, "disagree": 0}, "on_each_pair's_order": {"agree": 3, "disagree": 0}}, "DD-PBE0 against HSE06": {"on_each_member's_sign": {"agree": 3, "disagree": 0}, "on_each_pair's_order": {"agree": 3, "disagree": 0}, "mean_difference": -0.263, "mean_absolute_difference_as_percent_of_the_mean_size": 2.2, "mean_absolute_difference_in_changes_between_members_as_percent_of_their_mean_size": 1.9}, "r²SCAN against HSE06": {"on_each_member's_sign": {"agree": 3, "disagree": 0}, "on_each_pair's_order": {"agree": 3, "disagree": 0}, "mean_difference": 1.25, "mean_absolute_difference_as_percent_of_the_mean_size": 10.6, "mean_absolute_difference_in_changes_between_members_as_percent_of_their_mean_size": 11.1}, "PBEsol against HSE06": {"on_each_member's_sign": {"agree": 3, "disagree": 0}, "on_each_pair's_order": {"agree": 3, "disagree": 0}, "mean_difference": 3.57, "mean_absolute_difference_as_percent_of_the_mean_size": 30.3, "mean_absolute_difference_in_changes_between_members_as_percent_of_their_mean_size": 31.8}}}, {"quantity": "the principal hyperfine coupling of ¹⁷O, for the shell and along the axis where it's largest in HSE06, in MHz", "methods_and_checks": ["These are calculated by DFT in VASP, in HSE06, a dielectric-dependent PBE0, r²SCAN and PBEsol, all at HSE06's static structure, with no spin–orbit coupling. Even in the hybrids, a small isotropic part can be off by tens of per cent or more for that reason, as each record's tests on radicals show. Each cell has one k-point. For the same spin density a coupling goes as 1/S. Against measured couplings, HSE06's median error in size was 7% for nuclei other than transition-metal guests' own, which passed our check, and 39% for those, which missed it: d³ and d⁵ ions were too small, and the d⁷ and d⁸ ions of Co, Ni and Cu too large."], "members": [{"member": "H_i, S = 1", "HSE06": -120.0, "DD-PBE0": -122.0, "r²SCAN": -122.0, "PBEsol": -86.0}, {"member": "Ti_Hf, S = 3/2", "HSE06": -86.8, "DD-PBE0": -88.2, "r²SCAN": -90.2, "PBEsol": -64.1}, {"member": "v_O, S = 1/2", "HSE06": -244.0, "DD-PBE0": -249.0, "r²SCAN": -245.0, "PBEsol": -168.0}], "agreement": {"margin": 1.0, "all methods": {"on_each_member's_sign": {"agree": 3, "disagree": 0}, "on_each_pair's_order": {"agree": 3, "disagree": 0}}, "DD-PBE0 against HSE06": {"on_each_member's_sign": {"agree": 3, "disagree": 0}, "on_each_pair's_order": {"agree": 3, "disagree": 0}, "mean_difference": -2.8, "mean_absolute_difference_as_percent_of_the_mean_size": 1.9, "mean_absolute_difference_in_changes_between_members_as_percent_of_their_mean_size": 2.3}, "r²SCAN against HSE06": {"on_each_member's_sign": {"agree": 3, "disagree": 0}, "on_each_pair's_order": {"agree": 3, "disagree": 0}, "mean_difference": -2.13, "mean_absolute_difference_as_percent_of_the_mean_size": 1.4, "mean_absolute_difference_in_changes_between_members_as_percent_of_their_mean_size": 1.5}, "PBEsol against HSE06": {"on_each_member's_sign": {"agree": 3, "disagree": 0}, "on_each_pair's_order": {"agree": 3, "disagree": 0}, "mean_difference": 44.2, "mean_absolute_difference_as_percent_of_the_mean_size": 29.4, "mean_absolute_difference_in_changes_between_members_as_percent_of_their_mean_size": 33.9}}}, {"quantity": "the principal hyperfine coupling of ²⁹Si, for the shell and along the axis where it's largest in HSE06, in MHz", "methods_and_checks": ["These are calculated by DFT in VASP, in HSE06, a dielectric-dependent PBE0, r²SCAN and PBEsol, all at HSE06's static structure, with no spin–orbit coupling. Even in the hybrids, a small isotropic part can be off by tens of per cent or more for that reason, as each record's tests on radicals show. Each cell has one k-point. For the same spin density a coupling goes as 1/S. Against measured couplings, HSE06's median error in size was 7% for nuclei other than transition-metal guests' own, which passed our check, and 39% for those, which missed it: d³ and d⁵ ions were too small, and the d⁷ and d⁸ ions of Co, Ni and Cu too large."], "members": [{"member": "H_i, S = 1", "HSE06": 13.0, "DD-PBE0": 13.2, "r²SCAN": 12.5, "PBEsol": 9.81}, {"member": "Ti_Hf, S = 3/2", "HSE06": 11.6, "DD-PBE0": 11.7, "r²SCAN": 12.1, "PBEsol": 9.67}, {"member": "v_O, S = 1/2", "HSE06": 27.1, "DD-PBE0": 27.7, "r²SCAN": 25.7, "PBEsol": 19.9}], "agreement": {"margin": 1.0, "all methods": {"on_each_member's_sign": {"agree": 3, "disagree": 0}, "on_each_pair's_order": {"agree": 2, "disagree": 0, "too_close_to_tell": 1}}, "DD-PBE0 against HSE06": {"on_each_member's_sign": {"agree": 3, "disagree": 0}, "on_each_pair's_order": {"agree": 3, "disagree": 0}, "mean_difference": 0.3, "mean_absolute_difference_as_percent_of_the_mean_size": 1.7, "mean_absolute_difference_in_changes_between_members_as_percent_of_their_mean_size": 3.2}, "r²SCAN against HSE06": {"on_each_member's_sign": {"agree": 3, "disagree": 0}, "on_each_pair's_order": {"agree": 2, "disagree": 0, "too_close_to_tell": 1}, "mean_difference": -0.467, "mean_absolute_difference_as_percent_of_the_mean_size": 4.6, "mean_absolute_difference_in_changes_between_members_as_percent_of_their_mean_size": 12.3}, "PBEsol against HSE06": {"on_each_member's_sign": {"agree": 3, "disagree": 0}, "on_each_pair's_order": {"agree": 2, "disagree": 0, "too_close_to_tell": 1}, "mean_difference": -4.11, "mean_absolute_difference_as_percent_of_the_mean_size": 23.8, "mean_absolute_difference_in_changes_between_members_as_percent_of_their_mean_size": 34.0}}}]}